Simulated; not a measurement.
{"series": "Adsorbed atoms at the A step (close-packed, with a square microfacet) on Ag(111)", "what_changes": "the guest", "about": "These values are gathered from the members' own records, and the series may have further members that aren't given here. A pair of members is compared in the methods that have both. The methods disagree on it if two put it in opposite orders, each by more than any stated margin, and it's otherwise too close to tell if one is within that margin. Signs are counted likewise. A percentage is null where the mean size is within the margin. Agreement between methods doesn't show that they're right.", "quantities": [{"quantity": "the binding to the step, in eV", "methods_and_checks": ["Single points in VASP on PBEsol's structures, each stretched to the method's own bulk lattice, at 0 K and with no reconstruction. The k-mesh is about 1.4 times as dense each way as our usual one. The method missed our check of whether guests gather at steps: r²SCAN+rVV10 matched 27 of 29 observations on our usual k-mesh, but so does always guessing steps. The cell's size is the largest numerical error that we found. In PBEsol tests of guests on Cu, Mo and Ru, terraces about 1.5 times as wide moved the binding by 0.01 to 0.12 eV, which is 5 to 40% of those over 0.1 eV."], "members": [{"member": "Cl", "r²SCAN+rVV10": 0.14, "PBEsol": 0.17, "RPBE": 0.21}, {"member": "S", "r²SCAN+rVV10": 0.35, "PBEsol": 0.34, "RPBE": 0.21}], "agreement": {"margin": 0.05, "all methods": {"on_each_member's_sign": {"agree": 2, "disagree": 0}, "on_each_pair's_order": {"agree": 0, "disagree": 0, "too_close_to_tell": 1}}, "PBEsol against r²SCAN+rVV10": {"on_each_member's_sign": {"agree": 2, "disagree": 0}, "on_each_pair's_order": {"agree": 1, "disagree": 0}, "mean_difference": 0.01, "mean_absolute_difference_as_percent_of_the_mean_size": 8.2, "mean_absolute_difference_in_changes_between_members_as_percent_of_their_mean_size": 19.0}, "RPBE against r²SCAN+rVV10": {"on_each_member's_sign": {"agree": 2, "disagree": 0}, "on_each_pair's_order": {"agree": 0, "disagree": 0, "too_close_to_tell": 1}, "mean_difference": -0.035, "mean_absolute_difference_as_percent_of_the_mean_size": 42.9, "mean_absolute_difference_in_changes_between_members_as_percent_of_their_mean_size": 100.0}}}]}